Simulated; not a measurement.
{"property": "how strain changes a point defect's energies", "host": "β-Si3N4", "formula": "Si3N4", "defect": "Re on a site of Si", "symbol": "Re_Si", "method": "Plane-wave PAW DFT, in a supercell of 168 sites with one k-point away from Γ, Gaussian smearing of 0.01 eV and no symmetry, at 0 K and without vibrations, dispersion or spin–orbit coupling. Each charge starts from its own lowest site, structure and spin, which a search of many sites, rebonded shapes and random moves had found in r²SCAN and HSE06, without strain. HSE06 relaxed the atoms to 0.005 eV/Å without strain, and to 0.01 at each strain of the series. DD-r²SCAN and r²SCAN each moved the atoms again, without strain. Each method has its own lattice and elastic constants, and its cutoff's middle is 510 eV in HSE06, 570 eV in DD-r²SCAN and 570 eV in r²SCAN. DD-r²SCAN is a dielectric-dependent global hybrid on r²SCAN, whose 24.8% of exact exchange is the inverse of r²SCAN's optical permittivity. Each relaxed cell was searched for lower electronic states, with an open shell's net spin held. A strained one starts from the unstrained structure and magnetic order, so another form may come lower under strain. Dipoles come from the stress less the perfect supercell's, averaged over the defect's own symmetry. Charged formation energies have Kumagai and Oba's correction, with r²SCAN's static permittivity and its slope in the strain. Their dipoles take the band edge's own slope, in place of the program's estimated offset.", "known_error": "Against measurements, and as a share of their mean size, HSE06 missed the volumes of 12 dopants in Si, Ge, GaAs and diamond by 20% on average, the pressure shifts of 16 levels in Si, Ge, GaAs and InP by 19%, and the traceless dipoles of 6 defects in Si and diamond by 26%, with every clear sign right. Most of those levels' shifts are largely the band's own. No other host was checked, and so no oxide or nitride.", "definitions": "Strain and stress are positive in tension. The conventional cell's a lies along x and its b in the plane of x and y, and tensors are listed as xx, yy, zz, yz, xz and xy. The elastic dipole is minus the formation energy's slope in the strain, with the atoms' chemical potentials fixed. The relaxation volume is that energy's slope in the pressure, where 1 Å³ is 6.24 meV/GPa. It's the crystal's change of volume at a fixed number of sites. An atom's listed neighbours are only its nearest, and may leave out bonds that are over about a tenth longer. A charged defect's values depend on where its electrons go, and have the Fermi level tied to the valence band's top unless they name the conduction band. Where a strain splits either edge, dipoles and slopes take its mean, while the series takes the highest valence state and the lowest conduction one. Under biaxial strain the crystal is a film on the named plane with a free face, and under uniaxial stress a bar along the named direction with free sides, both by linear elasticity. Slopes are for the printed orientation under each equivalent plane or direction. The series takes at each sign the one that lowers the energy most, as if the defect could turn. Each charge is oriented and turned by itself, so the difference of two charges' printed slopes needn't be a level's. The values hold only for the printed form and its copies under the host's symmetry. Any form on an unlike site or along an unlike bond wasn't strained, though it can lie close in energy and have slopes of the other sign.", "notes": ["By the search it can also take the charge -6, -5, -3 and +2, at which it wasn't strained.", "All the methods share a supercell and k-point that needn't have the host's symmetry. Where an unpaired electron has nearly equal orbitals to choose from, that can pick one or turn the dipole."], "host_crystal": {"space_group": "P6_3/m", "a_b_c_Å": {"HSE06": [7.598, 7.598, 2.903], "DD-r²SCAN": [7.566, 7.566, 2.892], "r²SCAN": [7.605, 7.605, 2.906]}, "volume_per_atom_Å3": {"HSE06": 10.36, "DD-r²SCAN": 10.24, "r²SCAN": 10.4}, "bulk_modulus_GPa": {"HSE06": 257, "DD-r²SCAN": 269, "r²SCAN": 254}, "elastic_constants_in_HSE06_GPa": {"C11": 439, "C12": 199, "C13": 116, "C33": 571, "C44": 109, "C66": 120}, "band_gap_eV": {"HSE06": 5.78, "DD-r²SCAN": 7.01, "r²SCAN": 4.99}, "gap_under_pressure_meV_per_GPa": {"HSE06": 13.8, "DD-r²SCAN": 14.1, "r²SCAN": 14.4}, "dipole_to_add_per_unit_charge_for_the_conduction_band_in_HSE06_eV": [-4.3, -4.3, 21.1, 0.0, 0.0, 0.0]}, "states": [{"charge": 1, "net_spin_μB": 2, "structure_in_HSE06": {"point_group_within_0.04_Å": "m", "in_words": "One Re has 4 N at 1.84 to 1.94 Å, and lies 0.23 Å from a site of Si, which in the perfect crystal has 4 neighbours at a mean 1.73 Å. The largest moments, in μB, are 1.32 on Re, 0.12 on N, 0.12 on N and 0.12 on N.", "nearest_atoms_Å": ["Re 0.00 0.00 0.00", "N 1.33 -1.27 0.00", "N -0.28 0.93 -1.63", "N -0.28 0.93 1.63", "N -1.59 -1.11 0.00"]}, "Bader_charges_and_volumes_in_HSE06": "Re +2.14 e and 12.4 Å³; the perfect host's N -2.39 e and 15.7 Å³; the perfect host's Si +3.19 e and 3.2 Å³", "elastic_dipole_eV": {"HSE06": [9.2, 10.0, 15.0, 0.0, 0.0, -5.0], "DD-r²SCAN": [9.9, 10.8, 15.7, 0.0, 0.0, -5.0], "r²SCAN": [9.7, 10.6, 15.4, 0.0, 0.0, -4.7]}, "relaxation_volume_Å3": {"HSE06": 7.0, "DD-r²SCAN": 7.2, "r²SCAN": 7.4}, "relaxation_volume_with_the_Fermi_level_at_the_conduction_band_Å3": {"HSE06": 9.2, "DD-r²SCAN": 9.4, "r²SCAN": 9.7}, "slopes_of_the_formation_energy": {"meV_per_%_of_biaxial_strain": {"(0 0 1)": {"HSE06": -131, "DD-r²SCAN": -144, "r²SCAN": -142}}, "meV_per_%_of_strain_under_uniaxial_stress": {"[1 0 0]": {"HSE06": -31, "DD-r²SCAN": -35, "r²SCAN": -34}, "[1 1 0]": {"HSE06": 21, "DD-r²SCAN": 16, "r²SCAN": 13}, "[0 1 0]": {"HSE06": -103, "DD-r²SCAN": -106, "r²SCAN": -102}}}}, {"charge": 0, "net_spin_μB": 1, "structure_in_HSE06": {"point_group_within_0.04_Å": "m", "in_words": "One Re has 4 N at 1.88 to 2.04 Å, and lies 0.34 Å from a site of Si, which in the perfect crystal has 4 neighbours at a mean 1.73 Å. The largest moments, in μB, are 0.70 on Re.", "nearest_atoms_Å": ["Re 0.00 0.00 0.00", "N 0.54 1.80 0.00", "N -0.56 -0.71 -1.69", "N -0.56 -0.71 1.69", "N 1.86 -0.85 0.00"]}, "Bader_charges_and_volumes_in_HSE06": "Re +1.83 e and 13.3 Å³", "elastic_dipole_eV": {"HSE06": [5.5, 14.0, 18.1, 0.0, 0.0, 2.9], "DD-r²SCAN": [6.2, 14.9, 19.2, 0.0, 0.0, 2.9], "r²SCAN": [6.0, 14.4, 18.4, 0.0, 0.0, 2.7]}, "relaxation_volume_Å3": {"HSE06": 7.7, "DD-r²SCAN": 7.9, "r²SCAN": 8.0}, "slopes_of_the_formation_energy": {"meV_per_%_of_biaxial_strain": {"(0 0 1)": {"HSE06": -121, "DD-r²SCAN": -133, "r²SCAN": -131}}, "meV_per_%_of_strain_under_uniaxial_stress": {"[1 0 0]": {"HSE06": 26, "DD-r²SCAN": 24, "r²SCAN": 21}, "[1 1 0]": {"HSE06": -101, "DD-r²SCAN": -106, "r²SCAN": -101}, "[0 1 0]": {"HSE06": -30, "DD-r²SCAN": -34, "r²SCAN": -34}}}}, {"charge": -1, "net_spin_μB": 0, "structure_in_HSE06": {"point_group_within_0.1_Å": "m", "in_words": "One Re has 4 N at 1.89 to 2.11 Å, and lies 0.42 Å from a site of Si, which in the perfect crystal has 4 neighbours at a mean 1.73 Å. The host's other largest moves are N by 0.30 Å.", "nearest_atoms_Å": ["Re 0.00 0.00 0.00", "N 0.61 1.79 0.00", "N -0.49 -0.88 -1.70", "N -0.49 -0.88 1.70", "N 1.91 -0.91 0.00"]}, "Bader_charges_and_volumes_in_HSE06": "Re +1.49 e and 14.4 Å³", "elastic_dipole_eV": {"HSE06": [8.2, 14.2, 18.3, 0.0, 0.0, 5.1], "DD-r²SCAN": [8.9, 15.3, 19.7, 0.0, 0.0, 5.3], "r²SCAN": [8.9, 14.4, 18.4, 0.0, 0.0, 4.9]}, "relaxation_volume_Å3": {"HSE06": 8.4, "DD-r²SCAN": 8.6, "r²SCAN": 8.7}, "relaxation_volume_with_the_Fermi_level_at_the_conduction_band_Å3": {"HSE06": 6.2, "DD-r²SCAN": 6.4, "r²SCAN": 6.4}, "slopes_of_the_formation_energy": {"meV_per_%_of_biaxial_strain": {"(0 0 1)": {"HSE06": -150, "DD-r²SCAN": -163, "r²SCAN": -160}}, "meV_per_%_of_strain_under_uniaxial_stress": {"[1 0 0]": {"HSE06": 0, "DD-r²SCAN": -1, "r²SCAN": -7}, "[1 1 0]": {"HSE06": -127, "DD-r²SCAN": -135, "r²SCAN": -127}, "[0 1 0]": {"HSE06": -2, "DD-r²SCAN": -5, "r²SCAN": -5}}}}], "levels": [{"transition": "(+1/0)", "above_the_valence_band_eV": {"HSE06": 2.17, "DD-r²SCAN": 2.75, "r²SCAN": 1.71}, "growth_of_its_distance_from_the_valence_band_meV_per_GPa": {"HSE06": 4, "DD-r²SCAN": 4, "r²SCAN": 4}, "growth_of_its_distance_from_the_conduction_band_meV_per_GPa": {"HSE06": 10, "DD-r²SCAN": 10, "r²SCAN": 11}}, {"transition": "(0/-1)", "above_the_valence_band_eV": {"HSE06": 3.47, "DD-r²SCAN": 4.09, "r²SCAN": 2.94}, "growth_of_its_distance_from_the_valence_band_meV_per_GPa": {"HSE06": 4, "DD-r²SCAN": 5, "r²SCAN": 4}, "growth_of_its_distance_from_the_conduction_band_meV_per_GPa": {"HSE06": 10, "DD-r²SCAN": 9, "r²SCAN": 10}}], "agreement_of_the_methods": "Each of the defect's volumes and slopes has 3 methods. Of the 19 that aren't close to zero, they agree on every sign, and their range is a median 8% of the largest size. They agree on the order of the charges' volumes.", "series_in_HSE06": {"hydrostatic_pressure": {"volume_change_%": [-1.5, 0.0, 1.5], "pressure_GPa": [3.96, 0.0, -3.74], "band_gap_eV": [5.837, 5.784, 5.731], "charge_+1": {"change_in_formation_energy_meV": [168, 0, -169], "the_same_at_the_conduction_band_meV": [222, 0, -222], "mean_distance_from_Re_to_its_4_nearest_N_Å": [1.889, 1.894, 1.898]}, "charge_0": {"change_in_formation_energy_meV": [185, 0, -184], "mean_distance_from_Re_to_its_4_nearest_N_Å": [1.933, 1.939, 1.944]}, "charge_-1": {"change_in_formation_energy_meV": [201, 0, -201], "mean_distance_from_Re_to_its_4_nearest_N_Å": [1.98, 1.988, 1.995]}, "(+1/0)_above_the_valence_band_eV": [2.183, 2.166, 2.15], "(0/-1)_above_the_valence_band_eV": [3.489, 3.473, 3.456]}, "biaxial_strain_on_(0 0 1)": {"strain_%": [-2.0, -1.0, 0.0, 1.0, 2.0], "stress_GPa": [-12.24, -6.02, 0.0, 5.8, 11.34], "volume_change_per_unit_strain": 1.59, "band_gap_eV": [5.433, 5.61, 5.784, 5.918, 5.763], "rise_of_the_valence_top_beyond_its_mean_slope_meV": [2, 1, 0, 1, 4], "charge_+1": {"change_in_formation_energy_meV": [227, 122, 0, -140, -301], "the_same_at_the_conduction_band_meV": [-124, -52, 0, -6, -321], "mean_distance_from_Re_to_its_4_nearest_N_Å": [1.887, 1.89, 1.894, 1.897, 1.9]}, "charge_0": {"change_in_formation_energy_meV": [227, 117, 0, -126, -265], "mean_distance_from_Re_to_its_4_nearest_N_Å": [1.927, 1.933, 1.939, 1.944, 1.948]}, "charge_-1": {"change_in_formation_energy_meV": [276, 144, 0, -155, -323], "mean_distance_from_Re_to_its_4_nearest_N_Å": [1.97, 1.979, 1.988, 1.997, 2.007]}, "(+1/0)_above_the_valence_band_eV": [2.165, 2.161, 2.166, 2.18, 2.201], "(0/-1)_above_the_valence_band_eV": [3.522, 3.5, 3.473, 3.444, 3.415]}, "uniaxial_stress_along_[1 0 0]_unless_another_is_named": {"strain_%": [-1.0, 0.0, 1.0], "stress_GPa": [-3.38, 0.0, 3.43], "volume_change_per_unit_strain": 0.46, "band_gap_eV": [5.732, 5.784, 5.831], "charge_+1": {"direction": ["[1 1 0]", null, "[0 1 0]"], "change_in_formation_energy_meV": [-27, 0, -103], "the_same_at_the_conduction_band_meV": [-78, 0, -56], "mean_distance_from_Re_to_its_4_nearest_N_Å": [1.895, 1.894, 1.897]}, "charge_0": {"direction": ["[1 0 0]", null, "[1 1 0]"], "change_in_formation_energy_meV": [-29, 0, -101], "mean_distance_from_Re_to_its_4_nearest_N_Å": [1.938, 1.939, 1.942]}, "charge_-1": {"direction": ["[1 0 0]", null, "[1 1 0]"], "change_in_formation_energy_meV": [-4, 0, -128], "mean_distance_from_Re_to_its_4_nearest_N_Å": [1.985, 1.988, 1.992]}, "(+1/0)_above_the_valence_band_eV": [2.163, 2.166, 2.168], "(0/-1)_above_the_valence_band_eV": [3.498, 3.473, 3.446]}}, "run_times": ["HSE06 relaxation and search for lower states of the perfect supercell, in the DFT code (168 atoms): 25 s on one H200.", "HSE06 relaxation and search for lower states, in the DFT code, 3 runs (168 atoms): 25 to 50 s each on one H100.", "HSE06 relaxations and searches for lower states under strain of the perfect supercell, in the DFT code, 4 runs (168 atoms): 36 to 72 s each on one H200.", "HSE06 relaxations and searches for lower states under strain of the perfect supercell, in the DFT code (168 atoms): 38 s on one H100.", "HSE06 relaxations and searches for lower states under strain, in the DFT code, 3 runs (168 atoms): 151 to 379 s each on one H100.", "DD-r²SCAN relaxation and search for lower states of the perfect supercell, in the DFT code (168 atoms): 33 s on one H100.", "DD-r²SCAN relaxation and search for lower states, in the DFT code, 3 runs (168 atoms): 50 to 106 s each on one H100.", "r²SCAN relaxation and search for lower states of the perfect supercell, in the DFT code (168 atoms): 95 s on 8 vCPUs (AMD EPYC).", "r²SCAN relaxation and search for lower states, in the DFT code, 3 runs (168 atoms): 173 to 334 s each on 8 vCPUs (AMD EPYC)."]}